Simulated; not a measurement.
{"formula": "InSb4F13", "space_group": "I-4", "property": "orbital make-up of the electronic states", "method": {"name": "r²SCAN, with Löwdin's projections of the states", "program": "our DFT code", "known_error": "In our tests on 61 crystals, our DFT code and VASP agreed within 0.05 eV on a centre and 1 point on a share nine times in ten, but another choice of orbitals often changes a share by 10 to 60% of itself, and typically moves a centre by 0.1 eV, or by 0.3 for an early metal's d and 0.7 for a metal's p."}, "notes": ["Our DFT code projects the states on free atoms' orbitals, made orthogonal by Löwdin's method, and our own script averages over energy, so counts and shares are approximate.", "A shell's centre is the mean energy of the middle 80% of its filled states, over all its element's atoms, and its marks are the means around their 10% and 90% points. Its count includes its share of the bonds, so a formally empty shell has one too.", "What a shell has below the lowest energy that is counted, as in the 2s bands of N, O and F, is left out, so its count can be short.", "Energies are from the valence-band top, and states are counted down to −12 eV, or −17 for In 5s and Sb 5s. A shell may have gaps between its marks, so its centre is a mean and needn't be a level. Weight in a distant band can pull a mark far out, and the centre too.", "The shares of the highest filled and the lowest empty state are means over any states that are degenerate with them. Those within 0.3 eV can differ, since a flatter band nearby can outweigh that state.", "The rest of the states lies in shells that aren't named, such as most elements' outer s, or in no orbital, as between the atoms.", "These states are calculated without spin–orbit coupling, which would split In 5p and Sb 5p.", "The remaining notes are on the crystal's structure and ground state.", "The gap of a halide in r²SCAN is typically 25 to 35% too narrow, by our tests."], "structure": {"cell": {"a": 9.563, "c": 6.526}, "sites": [["In", "2a", 0, 0, 0], ["Sb", "8g", 0.0228, 0.2999, 0.4968], ["F", "2c", 0, 0.5, 0.25], ["F", "8g", 0.0715, 0.8494, 0.6578], ["F", "8g", 0.082, 0.3686, 0.9022], ["F", "8g", 0.0996, 0.7658, 0.2787]], "relaxed_in": "r²SCAN", "starting_structure": "a guess, made by putting other elements into another crystal's structure, and relaxing or resizing it with learned potentials"}, "values": {"filled_shells": {"In 5s": {"electrons_per_atom": 1.9, "centre_eV": -0.53, "lower_mark_eV": -4.5, "upper_mark_eV": 0.0}, "In 5p": {"electrons_per_atom": 0.3, "centre_eV": -4.29, "lower_mark_eV": -5.6, "upper_mark_eV": -2.6}, "Sb 5s": {"electrons_per_atom": 1.7, "centre_eV": -5.77, "lower_mark_eV": -9.0, "upper_mark_eV": -1.2}, "Sb 5p": {"electrons_per_atom": 1.2, "centre_eV": -4.41, "lower_mark_eV": -5.8, "upper_mark_eV": -1.3}, "F 2p": {"electrons_per_atom": 5.6, "centre_eV": -4.09, "lower_mark_eV": -6.2, "upper_mark_eV": -2.7}}, "shares_within_0.3_eV_of_the_valence_band_top_percent": {"In 5s": 77, "F 2p": 17, "Sb 5p": 3, "Sb 5s": 1, "the rest": 2}, "shares_within_0.3_eV_of_the_conduction_band_bottom_percent": {"Sb 5p": 70, "F 2p": 12, "In 5p": 7, "the rest": 11}, "shares_of_the_highest_filled_state_percent": {"In 5s": 75, "F 2p": 17, "Sb 5p": 4, "Sb 5s": 3, "the rest": 2}, "shares_of_the_lowest_empty_state_percent": {"Sb 5p": 71, "F 2p": 11, "In 5p": 6, "the rest": 11}}, "ground_state": {"method": "r²SCAN", "program": "our DFT code", "energy_above_hull_meV_per_atom": 44, "magnetic_order": "none"}, "run_times": {"this_property": ["Our DFT code, r²SCAN single point with density of states (18 atoms, 5×5×5 k-mesh, 11×11×11 k-mesh for the density of states): 64 s on 16 vCPUs (AMD EPYC)."]}}